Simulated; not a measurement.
{"series": "Adsorption of the hydrides of C, N, O and F on Ge(100)-(2×1), with one H on each dimer atom, beyond DFT", "what_changes": "the element", "about": "These values are gathered from the members' own records, and the series may have further members that aren't given here. A pair of members is compared in the methods that have both. The methods disagree on it if two put it in opposite orders, each by more than any stated margin, and it's otherwise too close to tell if one is within that margin. Signs are counted likewise. A percentage is null where the mean size is within the margin. Agreement between methods doesn't show that they're right.", "quantities": [{"quantity": "adsorption energy, in eV", "methods_and_checks": ["Plane-wave PAW DFT, with one adsorbate in a periodic slab's cell. A learned potential proposed the poses, r²SCAN+rVV10 relaxed the best, and the other functionals took its lowest structure, which they relaxed again on metals and left as it was elsewhere, so another form may be lower in them. Each value is for the lowest structure found in which the adsorbate stays whole, counted from the clean slab and the free adsorbate, and is negative for binding. A member that reacted in every start, or in effect in its lowest structure, is missing. Reactions weren't searched for and no barrier was calculated, so a member with no remark on a lower product may be only metastable too. Members can also differ in their cell, as each one's coverage shows, and unlike surfaces in their slab's thickness and in how fully they're ended. The methods beyond DFT are single points on r²SCAN+rVV10's structures. The RPA takes the whole slab and PBEsol's orbitals, and rSE adds renormalised single excitations. A CCSD(T)-corrected value is RPA+rSE's on the slab, or failing that r²SCAN+rVV10's, plus CCSD(T)'s difference from it on a capped cluster."], "members": [{"member": "NH3", "note": "0.8 per nm²; no bond to the surface; in r²SCAN+rVV10 its class is unchecked against measurements; in RPA+rSE its class is unchecked against measurements", "RPA+rSE": -0.29, "RPA": -0.2, "r²SCAN+rVV10": -0.27, "rev-vdW-DF2": -0.23, "RPBE-D3": -0.24, "HSE06-D3": -0.28, "ωB97M-V": -0.32}, {"member": "H2O", "note": "0.8 per nm²; no bond to the surface; in r²SCAN+rVV10 its class is unchecked against measurements; in RPA+rSE its class is unchecked against measurements", "RPA+rSE": -0.26, "RPA": -0.17, "r²SCAN+rVV10": -0.26, "rev-vdW-DF2": -0.21, "RPBE-D3": -0.21, "HSE06-D3": -0.24, "ωB97M-V": -0.27}, {"member": "HF", "note": "0.8 per nm²; no bond to the surface; in r²SCAN+rVV10 its class is unchecked against measurements; in RPA+rSE its class is unchecked against measurements", "RPA+rSE": -0.21, "RPA": -0.12, "r²SCAN+rVV10": -0.24, "rev-vdW-DF2": -0.19, "RPBE-D3": -0.17, "HSE06-D3": -0.2, "ωB97M-V": -0.22}], "agreement": {"margin": 0.05, "all methods": {"on_each_member's_sign": {"agree": 3, "disagree": 0}, "on_each_pair's_order": {"agree": 0, "disagree": 0, "too_close_to_tell": 3}}, "RPA against RPA+rSE": {"on_each_member's_sign": {"agree": 3, "disagree": 0}, "on_each_pair's_order": {"agree": 1, "disagree": 0, "too_close_to_tell": 2}, "mean_difference": 0.09, "mean_absolute_difference_as_percent_of_the_mean_size": 35.5, "mean_absolute_difference_in_changes_between_members_as_percent_of_their_mean_size": 0.0}, "r²SCAN+rVV10 against RPA+rSE": {"on_each_member's_sign": {"agree": 3, "disagree": 0}, "on_each_pair's_order": {"agree": 0, "disagree": 0, "too_close_to_tell": 3}, "mean_difference": -0.00333, "mean_absolute_difference_as_percent_of_the_mean_size": 6.6, "mean_absolute_difference_in_changes_between_members_as_percent_of_their_mean_size": 62.5}, "rev-vdW-DF2 against RPA+rSE": {"on_each_member's_sign": {"agree": 3, "disagree": 0}, "on_each_pair's_order": {"agree": 0, "disagree": 0, "too_close_to_tell": 3}, "mean_difference": 0.0433, "mean_absolute_difference_as_percent_of_the_mean_size": 17.1, "mean_absolute_difference_in_changes_between_members_as_percent_of_their_mean_size": 50.0}, "RPBE-D3 against RPA+rSE": {"on_each_member's_sign": {"agree": 3, "disagree": 0}, "on_each_pair's_order": {"agree": 1, "disagree": 0, "too_close_to_tell": 2}, "mean_difference": 0.0467, "mean_absolute_difference_as_percent_of_the_mean_size": 18.4, "mean_absolute_difference_in_changes_between_members_as_percent_of_their_mean_size": 12.5}, "HSE06-D3 against RPA+rSE": {"on_each_member's_sign": {"agree": 3, "disagree": 0}, "on_each_pair's_order": {"agree": 1, "disagree": 0, "too_close_to_tell": 2}, "mean_difference": 0.0133, "mean_absolute_difference_as_percent_of_the_mean_size": 5.3, "mean_absolute_difference_in_changes_between_members_as_percent_of_their_mean_size": 12.5}, "ωB97M-V against RPA+rSE": {"on_each_member's_sign": {"agree": 3, "disagree": 0}, "on_each_pair's_order": {"agree": 1, "disagree": 0, "too_close_to_tell": 2}, "mean_difference": -0.0167, "mean_absolute_difference_as_percent_of_the_mean_size": 6.6, "mean_absolute_difference_in_changes_between_members_as_percent_of_their_mean_size": 25.0}}}]}